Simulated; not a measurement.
{"series": "Ordered monolayers: R = dodecyl; bare Ru(10-10); 3.49 molecules per nm²", "what_changes": "the head", "about": "These values are gathered from the members' own records, and the series may have further members that aren't given here. A pair of members is compared in the methods that have both. The methods disagree on it if two put it in opposite orders, each by more than any stated margin, and it's otherwise too close to tell if one is within that margin. Signs are counted likewise. A percentage is null where the mean size is within the margin. Agreement between methods doesn't show that they're right.", "quantities": [{"quantity": "the energy of the equation, per molecule, in eV", "methods_and_checks": ["Plane-wave PAW DFT in VASP 6.6.1, at 0 K with no vibrations. rev-vdW-DF2 relaxed the structures, and r²SCAN+rVV10, optB88-vdW and BEEF-vdW are single points on those. These calculations missed our marks against measured monolayers, as their changes of work function are off by 69 to 87%, mostly too negative, and their energies are unchecked. A second, harder search of 55 random layers found a packing over 0.1 eV lower for 3 of them, by up to 0.3 eV (16%). It moved their changes of work function, which depend strongly on the packing, by about 0.14 eV (12%) on average, and by up to 1.6 eV."], "members": [{"member": "R–COOH → RCOO* + ½ H₂", "rev-vdW-DF2": -2.72, "r²SCAN+rVV10": -2.87, "optB88-vdW": -3.19, "BEEF-vdW": -2.3}, {"member": "R–NH₂ → RNH₂*", "note": "optB88-vdW gave no energy, since one of its runs didn't converge or stopped.", "rev-vdW-DF2": -2.25, "r²SCAN+rVV10": -2.4, "BEEF-vdW": -1.62}, {"member": "R–PO(OH)₂ → RPO₃H* + ½ H₂", "rev-vdW-DF2": -3.26, "r²SCAN+rVV10": -3.47, "optB88-vdW": -3.77, "BEEF-vdW": -2.66}, {"member": "R–SH → RS* + ½ H₂", "rev-vdW-DF2": -3.3, "r²SCAN+rVV10": -3.48, "optB88-vdW": -3.6, "BEEF-vdW": -2.67}], "agreement": {"margin": 0.1, "all methods": {"on_each_member's_sign": {"agree": 4, "disagree": 0}, "on_each_pair's_order": {"agree": 5, "disagree": 0, "too_close_to_tell": 1}}, "r²SCAN+rVV10 against rev-vdW-DF2": {"on_each_member's_sign": {"agree": 4, "disagree": 0}, "on_each_pair's_order": {"agree": 5, "disagree": 0, "too_close_to_tell": 1}, "mean_difference": -0.173, "mean_absolute_difference_as_percent_of_the_mean_size": 6.0, "mean_absolute_difference_in_changes_between_members_as_percent_of_their_mean_size": 5.7}, "BEEF-vdW against rev-vdW-DF2": {"on_each_member's_sign": {"agree": 4, "disagree": 0}, "on_each_pair's_order": {"agree": 5, "disagree": 0, "too_close_to_tell": 1}, "mean_difference": 0.57, "mean_absolute_difference_as_percent_of_the_mean_size": 19.8, "mean_absolute_difference_in_changes_between_members_as_percent_of_their_mean_size": 17.9}, "optB88-vdW against rev-vdW-DF2": {"on_each_member's_sign": {"agree": 3, "disagree": 0}, "on_each_pair's_order": {"agree": 2, "disagree": 0, "too_close_to_tell": 1}, "mean_difference": -0.427, "mean_absolute_difference_as_percent_of_the_mean_size": 13.8, "mean_absolute_difference_in_changes_between_members_as_percent_of_their_mean_size": 36.2}}}, {"quantity": "the change of work function, in eV", "methods_and_checks": ["Plane-wave PAW DFT in VASP 6.6.1, at 0 K with no vibrations. rev-vdW-DF2 relaxed the structures, and r²SCAN+rVV10, optB88-vdW and BEEF-vdW are single points on those. These calculations missed our marks against measured monolayers, as their changes of work function are off by 69 to 87%, mostly too negative, and their energies are unchecked. A second, harder search of 55 random layers found a packing over 0.1 eV lower for 3 of them, by up to 0.3 eV (16%). It moved their changes of work function, which depend strongly on the packing, by about 0.14 eV (12%) on average, and by up to 1.6 eV."], "members": [{"member": "R–COOH → RCOO* + ½ H₂", "rev-vdW-DF2": -1.23, "r²SCAN+rVV10": -1.21, "optB88-vdW": -1.19, "BEEF-vdW": -1.06}, {"member": "R–NH₂ → RNH₂*", "note": "optB88-vdW gave no energy, since one of its runs didn't converge or stopped.", "rev-vdW-DF2": -2.34, "r²SCAN+rVV10": -2.34, "BEEF-vdW": -2.27}, {"member": "R–PO(OH)₂ → RPO₃H* + ½ H₂", "rev-vdW-DF2": -1.27, "r²SCAN+rVV10": -1.21, "optB88-vdW": -1.24, "BEEF-vdW": -1.1}, {"member": "R–SH → RS* + ½ H₂", "rev-vdW-DF2": -1.41, "r²SCAN+rVV10": -1.37, "optB88-vdW": -1.38, "BEEF-vdW": -1.26}], "agreement": {"margin": 0.3, "all methods": {"on_each_member's_sign": {"agree": 4, "disagree": 0}, "on_each_pair's_order": {"agree": 3, "disagree": 0, "too_close_to_tell": 3}}, "r²SCAN+rVV10 against rev-vdW-DF2": {"on_each_member's_sign": {"agree": 4, "disagree": 0}, "on_each_pair's_order": {"agree": 3, "disagree": 0, "too_close_to_tell": 3}, "mean_difference": 0.03, "mean_absolute_difference_as_percent_of_the_mean_size": 1.9, "mean_absolute_difference_in_changes_between_members_as_percent_of_their_mean_size": 5.8}, "BEEF-vdW against rev-vdW-DF2": {"on_each_member's_sign": {"agree": 4, "disagree": 0}, "on_each_pair's_order": {"agree": 3, "disagree": 0, "too_close_to_tell": 3}, "mean_difference": 0.14, "mean_absolute_difference_as_percent_of_the_mean_size": 9.0, "mean_absolute_difference_in_changes_between_members_as_percent_of_their_mean_size": 9.2}, "optB88-vdW against rev-vdW-DF2": {"on_each_member's_sign": {"agree": 3, "disagree": 0}, "on_each_pair's_order": {"agree": 0, "disagree": 0, "too_close_to_tell": 3}, "mean_difference": 0.0333, "mean_absolute_difference_as_percent_of_the_mean_size": 2.6, "mean_absolute_difference_in_changes_between_members_as_percent_of_their_mean_size": null}}}]}